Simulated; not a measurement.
{"series": "Competing phases: a (111) superlattice of perovskite SrTiO₃ and CaHfO₃, stress-free", "what_changes": "the number of planes of each", "about": "These values are gathered from the members' own records, and the series may have further members that aren't given here. A pair of members is compared in the methods that have both. The methods disagree on it if two put it in opposite orders, each by more than any stated margin, and it's otherwise too close to tell if one is within that margin. Signs are counted likewise. A percentage is null where the mean size is within the margin. Agreement between methods doesn't show that they're right.", "quantities": [{"quantity": "its energy over the compounds into which it could split, in meV per formula unit", "methods_and_checks": ["DFT in VASP at 0 K, in small ordered cells, from structures that the learned potential PET-MAD proposed. Each functional has its own relaxations, but for HSE06, which is on the r²SCAN+rVV10 structures. For such cells it has no check against measurements."], "members": [{"member": "3 and 1", "r²SCAN+rVV10": 102.6, "PBEsol": 90.7, "LDA": 103.5, "HSE06": 93.7}, {"member": "1 and 1", "r²SCAN+rVV10": 132.5, "PBEsol": 122.0, "LDA": 129.9, "HSE06": 124.6}, {"member": "2 and 2", "r²SCAN+rVV10": 129.9, "PBEsol": 108.0, "LDA": 124.8, "HSE06": 111.0}], "agreement": {"margin": 1.5, "all methods": {"on_each_member's_sign": {"agree": 3, "disagree": 0}, "on_each_pair's_order": {"agree": 3, "disagree": 0}}, "PBEsol against r²SCAN+rVV10": {"on_each_member's_sign": {"agree": 3, "disagree": 0}, "on_each_pair's_order": {"agree": 3, "disagree": 0}, "mean_difference": -14.8, "mean_absolute_difference_as_percent_of_the_mean_size": 12.1, "mean_absolute_difference_in_changes_between_members_as_percent_of_their_mean_size": 38.1}, "LDA against r²SCAN+rVV10": {"on_each_member's_sign": {"agree": 3, "disagree": 0}, "on_each_pair's_order": {"agree": 3, "disagree": 0}, "mean_difference": -2.27, "mean_absolute_difference_as_percent_of_the_mean_size": 2.4, "mean_absolute_difference_in_changes_between_members_as_percent_of_their_mean_size": 20.1}, "HSE06 against r²SCAN+rVV10": {"on_each_member's_sign": {"agree": 3, "disagree": 0}, "on_each_pair's_order": {"agree": 3, "disagree": 0}, "mean_difference": -11.9, "mean_absolute_difference_as_percent_of_the_mean_size": 9.8, "mean_absolute_difference_in_changes_between_members_as_percent_of_their_mean_size": 36.8}}}]}